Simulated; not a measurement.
{"formula": "MnNi12In3", "space_group": "P4/mmm", "property": "magnetic ground state among collinear orders", "method": {"name": "r²SCAN", "program": "dft", "known_error": "On metals of V to Ni other than oxides and halides in our tests, it told rightly whether a magnet has a net moment or is an antiferromagnet in 82 of 96, made strong magnets' net moments 14% too large on average, and gave moments to 13 of 22 that have no magnetic order. Its competing phases and elements may have used any of our builds. Put on one zero, their energies agreed within 0.13 meV per atom in nine of ten, but about one magnetic run in fifty ended in another state."}, "notes": ["The moments are spins alone, and a site's is that within a sphere whose radius is about 0.4 of its atom's shortest bond.", "A label such as Ni1 counts that element's sites, in the structure's order.", "Moments that are too large can reverse the polarisation's sign, as they do in iron.", "In our tests r²SCAN made most magnetic metals' net moments too large, a few by over half. A weak moment can be several times too large, and even a large one may not be real."], "caution": "Some of these results are doubtful; see the notes after them.", "values": {"magnetic_order": "ferromagnetic", "kind_of_order_is_decided_in_this_method": true, "net_moment_μB_per_formula_unit": 8.49, "magnetisation_T": 0.5, "site_moments_μB": {"Mn": 3.56, "Ni1": 0.7, "Ni2": 0.39, "Ni3": 0.38, "Ni4": 0.6, "Ni5": 0.37}, "spin_polarisation_at_fermi_level_percent": -41, "list_of_orders": [{"order": "parallel spins", "energy_meV_per_magnetic_atom": 0}, {"order": "spins opposed in none of the Mn–Mn pairs at 3.67 Å and half at 14.62 Å", "energy_meV_per_magnetic_atom": 4.4}, {"order": "spins opposed in none of the Mn–Mn pairs at 3.67 Å and all at 14.62 Å", "energy_meV_per_magnetic_atom": 10.2}, {"order": "parallel spins on Mn with Ni2 and Ni5 opposed", "energy_meV_per_magnetic_atom": 22}, {"order": "spins opposed in all of the Mn–Mn pairs at 3.67 Å and none at 14.62 Å", "energy_meV_per_magnetic_atom": 61}]}, "structure": {"cell": {"a": 3.668, "c": 14.62}, "sites": [["Mn", "1a", 0, 0, 0], ["Ni", "1c", 0.5, 0.5, 0], ["Ni", "1d", 0.5, 0.5, 0.5], ["Ni", "2h", 0.5, 0.5, 0.2455], ["Ni", "4i", 0, 0.5, 0.1157], ["Ni", "4i", 0, 0.5, 0.372], ["In", "1b", 0, 0, 0.5], ["In", "2g", 0, 0, 0.244]], "relaxed_in": "r²SCAN", "starting_structure": "a guess, made by putting other elements into a known structure and scaling its cell"}, "ground_state": {"method": "r²SCAN", "program": "dft", "energy_above_hull_meV_per_atom": 61}, "notes_on_the_results": {"notes": ["By their coarse meshes of k-points, the list's energies can be several meV off.", "The polarisation is averaged over about 0.1 eV, and is negative since it favours the minority spin.", "This is the lowest state found from eight collinear starts. The list's distances and energies, per magnetic atom, are from rougher runs with fewer k-points, on the structure relaxed from parallel spins. With the two compared states relaxed and with the full k-points, the best other state of short period (spins opposed in none of the pairs at 3.67 Å and all at 14.62 Å) lies 9.5 meV per magnetic atom higher. An order that turns over less often, as with two layers up and two down, or unevenly, as with one spin in four, lies closer to parallel spins, at +4.8 meV per magnetic atom with the full k-points, but isn't counted as the best other state. The list leaves out further states, from +50 up. The atoms that count as magnetic here are all of the Mn and 5/12 of the Ni."]}}